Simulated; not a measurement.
{"material": "amorphous Si₇₈Al₂₂ oxynitride with 37% N", "family": "silicate, aluminate and oxynitride glasses", "design": {"Al": 22, "Mg": 0, "Sr": 0, "La": 0, "Y": 0, "Sc": 0, "Ta": 0, "Ti": 0, "nitrogen": 37}, "nominal_atomic_percent": {"Si": 30.06, "Al": 8.48, "O": 38.72, "N": 22.74}, "method": "One small cell of this glass, which a learned potential quenched from the melt. r²SCAN in the DFT code relaxed the atoms without spin, in a cell whose volume the potential had set, and HSE06 was run on the result. A gap lies between a cell's highest filled and lowest empty levels at Γ, so tail and defect states count. The formation energy is from the elements' crystals and O₂ and N₂ molecules, with no correction. The quench is many orders of magnitude faster than any real melt's, and the glass has no hydrogen or pores, so a deposited film may be denser or lighter. This composition may crystallise, unmix or lose nitrogen when it is really melted.", "check_against_measurements": "None of these values has been checked against measurements.", "atoms_in_the_cell": {"Al": 7, "N": 19, "O": 32, "Si": 25}, "shows_crystalline_order": false, "formation_energy_ev_per_atom": -2.145, "r2scan_gap_ev": 3.878, "hse06_gap_ev": 4.813, "relaxation": {"converged": true, "steps": 6, "energy_change_ev": -0.146, "largest_force_left_ev_per_angstrom": 0.022}, "structure_from_the_learned_potential": {"cubic_cell_side_angstrom": 10.118, "positions_angstrom": {"Al": [[3.764, 9.285, 6.677], [7.241, 1.637, 8.796], [4.253, 4.506, 5.043], [4.755, 2.228, 0.252], [8.124, 1.604, 2.804], [5.492, 6.755, 3.079], [0.063, 3.326, 4.334]], "N": [[5.241, 1.011, 8.956], [6.181, 5.907, 9.88], [7.444, 9.915, 9.445], [1.043, 6.047, 7.541], [3.129, 0.877, 6.935], [3.188, 6.38, 9.546], [7.068, 1.84, 6.826], [4.01, 2.942, 4.063], [1.266, 2.903, 7.584], [8.308, 4.788, 0.282], [7.99, 9.588, 5.818], [5.922, 0.682, 4.351], [0.803, 3.487, 0.208], [1.323, 3.261, 2.986], [7.779, 7.672, 1.226], [4.437, 6.769, 1.564], [6.702, 8.007, 3.916], [3.274, 2.512, 9.345], [6.151, 4.338, 5.199]], "O": [[8.985, 6.92, 5.561], [2.386, 9.66, 0.955], [7.405, 0.033, 2.204], [9.191, 1.571, 4.272], [1.057, 8.229, 9.291], [8.733, 4.218, 3.96], [1.065, 0.878, 9.29], [1.536, 2.263, 5.105], [3.008, 4.684, 6.228], [1.505, 6.949, 5.008], [6.749, 5.458, 2.649], [4.812, 3.065, 7.124], [9.72, 9.626, 0.864], [6.231, 3.099, 9.822], [4.743, 9.297, 2.447], [0.423, 4.628, 5.66], [7.066, 4.409, 7.728], [6.771, 2.804, 3.162], [3.27, 4.211, 1.277], [1.557, 5.765, 1.711], [2.469, 8.156, 3.021], [2.967, 8.069, 7.55], [4.076, 6.19, 4.197], [8.936, 2.42, 1.604], [2.653, 0.726, 3.255], [0.44, 0.401, 6.288], [4.93, 1.699, 1.868], [3.757, 8.582, 5.121], [5.631, 9.531, 7.016], [5.121, 8.337, 9.328], [8.688, 2.538, 9.123], [9.518, 9.017, 4.088]], "Si": [[1.016, 9.613, 0.041], [2.047, 7.169, 8.49], [3.096, 9.515, 2.406], [5.916, 9.601, 8.781], [6.94, 4.504, 9.338], [1.603, 2.44, 9.231], [0.344, 6.316, 5.937], [5.266, 2.042, 3.404], [1.601, 4.466, 6.942], [3.079, 5.872, 1.083], [4.074, 1.862, 7.983], [8.208, 8.186, 4.788], [6.617, 0.443, 5.977], [2.911, 7.438, 4.403], [1.602, 1.523, 6.577], [6.165, 9.484, 3.227], [8.131, 9.212, 0.759], [1.619, 4.093, 1.584], [7.169, 4.31, 3.835], [2.488, 2.278, 3.722], [9.416, 0.161, 5.163], [4.813, 6.903, 10.008], [6.361, 3.397, 6.647], [9.208, 3.309, 0.312], [7.443, 6.103, 0.999]]}}, "structure_relaxed_by_dft": {"cubic_cell_side_angstrom": 10.118, "positions_angstrom": {"Al": [[3.765, 9.287, 6.671], [7.256, 1.634, 8.802], [4.253, 4.503, 5.073], [4.744, 2.242, 0.258], [8.108, 1.604, 2.806], [5.483, 6.756, 3.085], [0.062, 3.341, 4.316]], "N": [[5.223, 1.021, 8.937], [6.174, 5.889, 9.885], [7.428, 9.922, 9.455], [1.045, 6.043, 7.538], [3.13, 0.886, 6.916], [3.194, 6.37, 9.544], [7.062, 1.852, 6.824], [4.005, 2.955, 4.075], [1.265, 2.894, 7.581], [8.304, 4.762, 0.283], [7.987, 9.588, 5.812], [5.911, 0.678, 4.365], [0.811, 3.466, 0.224], [1.341, 3.282, 2.989], [7.821, 7.661, 1.197], [4.44, 6.766, 1.564], [6.704, 8.01, 3.915], [3.27, 2.537, 9.332], [6.153, 4.357, 5.211]], "O": [[8.98, 6.922, 5.554], [2.393, 9.682, 0.977], [7.407, 0.026, 2.212], [9.19, 1.569, 4.27], [1.085, 8.223, 9.306], [8.723, 4.22, 3.929], [1.095, 0.859, 9.276], [1.52, 2.274, 5.11], [2.977, 4.68, 6.215], [1.499, 6.959, 5.025], [6.733, 5.47, 2.675], [4.806, 3.097, 7.116], [9.733, 9.632, 0.847], [6.257, 3.069, 9.823], [4.747, 9.28, 2.451], [0.406, 4.634, 5.659], [7.077, 4.403, 7.738], [6.751, 2.809, 3.169], [3.291, 4.221, 1.297], [1.528, 5.756, 1.656], [2.466, 8.147, 3.019], [2.953, 8.069, 7.528], [4.066, 6.193, 4.201], [8.926, 2.404, 1.602], [2.679, 0.725, 3.291], [0.45, 0.381, 6.278], [4.913, 1.686, 1.883], [3.752, 8.605, 5.104], [5.625, 9.529, 7.023], [5.117, 8.336, 9.337], [8.729, 2.501, 9.109], [9.542, 9.012, 4.104]], "Si": [[1.038, 9.606, 0.041], [2.064, 7.166, 8.493], [3.094, 9.513, 2.425], [5.896, 9.612, 8.802], [6.93, 4.491, 9.347], [1.602, 2.439, 9.234], [0.336, 6.319, 5.944], [5.25, 2.039, 3.419], [1.574, 4.464, 6.936], [3.074, 5.88, 1.086], [4.064, 1.88, 7.97], [8.216, 8.194, 4.777], [6.613, 0.443, 5.996], [2.907, 7.445, 4.412], [1.6, 1.516, 6.58], [6.162, 9.49, 3.24], [8.156, 9.194, 0.728], [1.647, 4.091, 1.571], [7.152, 4.32, 3.831], [2.484, 2.287, 3.739], [9.417, 0.165, 5.158], [4.81, 6.898, 10.0], [6.359, 3.41, 6.656], [9.215, 3.29, 0.301], [7.469, 6.11, 0.942]]}}, "run_times": ["a learned potential's quench at 7 K/ps in LAMMPS, 4 melts to a run, 4 runs (397 to 402 atoms): 4,134 to 4,312 s each on 4 vCPUs (AMD EPYC).", "a learned potential's quench of 6 small cells in LAMMPS (83 atoms): 278 s on 4 vCPUs (AMD EPYC).", "r²SCAN relaxation, 6 runs (78 to 83 atoms): 23 to 51 s each on 16 vCPUs (Intel Xeon).", "r²SCAN single point, 6 runs (78 to 83 atoms): 6 to 10 s each on 16 vCPUs (AMD EPYC, Intel Xeon).", "HSE06 single point, 6 runs (78 to 83 atoms): 15 to 32 s each on 16 vCPUs (Intel Xeon)."]}